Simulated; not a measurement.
{"property": "local vibrational modes of a defect", "host": "hafnon, HfSiO₄", "formula": "HfSiO4", "defect": "P on a site of Si paired with Y on a site of Hf", "symbol": "P_Si–Y_Hf", "charge": "-2", "space_group_of_the_host": "I4_1/amd", "series": ["Local modes of P on a site of Si paired with another defect, in hafnon, HfSiO₄", "Local modes of P_Si–Y_Hf in hafnon, HfSiO₄, by charge", "Local modes of P_Si–Y_Hf(-2) across hosts"], "method": "Every value is calculated by DFT, and not measured, in the plane-wave PAW program VASP 6.6.1, and is in the meta-GGA r²SCAN unless it's under another method's name. The cell has 96 sites, on the lattice of r²SCAN in our DFT code, with one mean-value k-point, a cutoff of 500 eV and the PAW files Hf_sv_GW, O_GW_new, P_GW, Si and Y_sv. Its charge has a uniform background, and its forces no correction for that. Each run began with a rough one in PBEsol, from neutral atoms, whose mismatch in charge can set off a BRMIX warning there. The form and spin that it starts from were the lowest at this charge in HSE06, in a search of many sites, shapes and spins in our DFT code, on an earlier build, in which this charge is stable for some Fermi levels. That leaves out states whose carrier spreads into the host's bands. Such a search misses a lower form in about 4% of cases. r²SCAN relaxed that start, and moved the light atom (P#1) by ±0.02 Å along three axes. The other force constants began as the perfect supercell's in r²SCAN, with guessed springs for new bonds. Those that a local mode needs were then calculated, by further moves along it, until at least 95% of it lay along calculated moves. That analysis is by our own code. To compare methods, the screened hybrid HSE06 and the GGAs PBEsol and RPBE were each set to relax the defect in that cell, and to move one light atom there along its stiffest axis. All keep that one lattice. Each method's own would change its values. There is no dispersion term, spin–orbit coupling, temperature or zero-point expansion of the lattice.", "lab_check": "For modes of heavier atoms, r²SCAN passed a check against 45 measured lines in semiconductors, with none in an oxide. It found no mode for one. Its harmonic values of the rest were 2.0% off on average and 9% at worst, and its changes between defects in one host were 8% off, with the right sign in 269 of the 270 that were over 3%. HSE06 was about 2% off, and PBEsol and RPBE 3 to 4% too low. Over both H and heavier atoms, 45 isotope shifts were 4.6% off. Most of the measured lines were read in abstracts, reviews and tables, and no mode in a gap of the host's bands was among them.", "known_error": "In 95 defects in oxides, nitrides and other crystals with wide gaps, a cell of about twice this size changed local modes by 0.5% on average and 2.6% at most, but for one that relaxed otherwise. A 2×2×2 k-mesh changed those of about 120 defects by 0.2% on average and 3% at most. Harder PAW files at 950 eV changed 115 defects' modes by 0.5% on average and 7% at most. Moving every atom changed three defects' by at most 0.2%. A mode near a band's edge can count as local in one cell and not in another, and one can be missed if it's weakly localised, above all in a gap, or if it lies mostly on a displaced neighbour. Under 1,000 cm⁻¹ HSE06's values, which come from its forces, are now and then rough. ", "definitions": "A local mode here lies outside the perfect crystal's phonon bands (over 1% above their top, or in a gap and 2.5% clear of them), and has at least 30% of its kinetic energy on the light atoms and their neighbours. The defect's other atoms may have modes of their own, which are given apart, and only where they were calculated and lie over 2% above the bands. The point group is that of the atoms within about 3 Å of the defect, to 0.05 Å. Modes that it makes degenerate are given as one, at their mean, since the cell's shape and its k-points can split them, and can lower the point group too. Wavenumbers are harmonic unless they're called anharmonic, and are for each element's commonest isotope. Whether a mode shows in infrared absorption or Raman scattering isn't calculated. A light atom's force constants and own wavenumbers are with every other atom held, along its three principal axes, and aren't lines of a spectrum. Its quartiles are those of the wavenumbers among which its kinetic energy along that axis is shared once all atoms move. Inside the host's bands these are rough, since they rest mostly on the perfect crystal's force constants, and are no sharp lines. A small v is a vacancy.", "structure_in_r²SCAN": {"shape": "One Y lies on an 8-fold site of Hf, with 8 O at 2.21 to 2.38 Å. One P lies between the sites, with 3 O at 1.56 to 1.58 Å and 1 Si at 2.30 Å. A 4-fold site of Si is empty, 3.60 Å from the Y and 1.10 Å from the P. Those two atoms are 3.63 Å apart.", "point_group": "C1", "atoms_Å": {"P#1": "0.000 0.000 0.000", "O#2": "-1.131 0.883 -0.624", "O#3": "-0.045 -0.233 1.549", "O#4": "1.192 0.871 -0.566", "Si#5": "-0.048 -2.091 -0.960", "Y#6": "-3.347 0.988 -1.002"}, "largest_force_left_eV/Å": 0.004}, "electrons_in_r²SCAN": {"net_spin_μB": 0, "least_gap_within_one_spin_at_the_k_point_eV": 4.14, "energies_of_other_net_spins_above_it_unrelaxed_eV": {"2 μB": 4.38}}, "top_of_the_host's_phonon_bands_in_r²SCAN": "1117 cm⁻¹, from the force constants of a perfect cell of 180 sites. Those lack the long-range field of the longest longitudinal optical waves, which may lie higher, or in a gap. Without that field a gap among the optical bands can also close, and a mode in it then isn't listed.", "local_modes": "In r²SCAN none was found about P#1, whose motion is shared among the host's own modes, or only weakly localised.", "light_atoms_in_r²SCAN": [{"atom": "P#1", "neighbours_Å": {"O#2": 1.565, "O#3": 1.567, "O#4": 1.581, "Si#5": 2.301}, "principal_axes": [{"axis": "0.07 -0.51 0.86", "force_constant_eV/Å²": 62.6, "own_wavenumber_cm⁻¹": 741, "quartiles_cm⁻¹": [370, 620, 1000]}, {"axis": "0.98 -0.11 -0.14", "force_constant_eV/Å²": 41.9, "own_wavenumber_cm⁻¹": 607, "quartiles_cm⁻¹": [270, 420, 910]}, {"axis": "0.16 0.85 0.49", "force_constant_eV/Å²": 37.6, "own_wavenumber_cm⁻¹": 575, "quartiles_cm⁻¹": [250, 440, 670]}]}], "own_wavenumber_of_P#1_along_its_stiffest_axis": {"by_method_cm⁻¹": {"r²SCAN": 741, "HSE06": 751, "PBEsol": 719, "RPBE": 723}, "methods'_range_as_%_of_their_mean": 4.3}, "bonds_by_method_Å": {"mean from P#1 to O#2, O#3 and O#4": {"r²SCAN": 1.571, "HSE06": 1.569, "PBEsol": 1.584, "RPBE": 1.584}}, "host_crystal": {"primitive_cell_Å": ["3.2906 3.2906 2.9854", "-3.2906 -3.2906 2.9854", "3.2906 -3.2906 -2.9854"], "supercell_matrices": {"96 sites": [[-2, 0, 0], [0, 0, -2], [-2, -2, -2]]}}, "run_times": ["r²SCAN relaxation, force constants and local modes, in VASP, in the small cell (96 atoms): 6,763 s on 16 vCPUs (Intel Xeon).", "HSE06 relaxation and displacements, in VASP, in the small cell (96 atoms): 3,673 s on 32 vCPUs (Intel Xeon).", "PBEsol relaxation and displacements, in VASP, in the small cell (96 atoms): 1,114 s on 16 vCPUs (Intel Xeon).", "RPBE relaxation and displacements, in VASP, in the small cell (96 atoms): 902 s on 16 vCPUs (Intel Xeon).", "r²SCAN single point at another spin, in VASP, in the small cell (96 atoms): 387 s on 16 vCPUs (AMD EPYC)."]}